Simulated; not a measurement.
{"material": "amorphous Si₉₁Sc₉ oxide", "family": "silicate, aluminate and oxynitride glasses", "design": {"Al": 0, "Mg": 0, "Sr": 0, "La": 0, "Y": 0, "Sc": 9, "Ta": 0, "Ti": 0, "nitrogen": 0}, "nominal_atomic_percent": {"Si": 30.8, "Sc": 3.05, "O": 66.16}, "method": "One small cell of this glass, which a learned potential quenched from the melt. r²SCAN in the DFT code relaxed the atoms without spin, in a cell whose volume the potential had set, and HSE06 was run on the result. A gap lies between a cell's highest filled and lowest empty levels at Γ, so tail and defect states count. The formation energy is from the elements' crystals and O₂ and N₂ molecules, with no correction. The quench is many orders of magnitude faster than any real melt's, and the glass has no hydrogen or pores, so a deposited film may be denser or lighter. This composition may crystallise or unmix when it is really melted.", "check_against_measurements": "None of these values has been checked against measurements.", "atoms_in_the_cell": {"O": 53, "Sc": 2, "Si": 25}, "shows_crystalline_order": false, "formation_energy_ev_per_atom": -2.918, "r2scan_gap_ev": 4.715, "hse06_gap_ev": 5.847, "relaxation": {"converged": true, "steps": 11, "energy_change_ev": -0.105, "largest_force_left_ev_per_angstrom": 0.047}, "structure_from_the_learned_potential": {"cubic_cell_side_angstrom": 10.631, "positions_angstrom": {"O": [[2.191, 4.461, 7.232], [7.089, 4.377, 4.604], [8.954, 6.769, 8.958], [3.1, 1.462, 1.385], [9.035, 8.767, 4.483], [7.003, 10.552, 8.195], [2.081, 4.671, 2.538], [8.465, 0.841, 4.446], [6.957, 0.39, 0.271], [8.803, 5.606, 3.039], [4.19, 3.256, 3.138], [6.39, 6.671, 3.494], [0.812, 0.425, 0.398], [0.076, 7.333, 2.798], [5.009, 5.589, 0.604], [0.198, 8.454, 10.164], [2.093, 3.004, 4.635], [3.864, 6.669, 6.884], [7.054, 3.022, 6.979], [3.946, 8.717, 4.236], [4.969, 9.452, 1.173], [2.499, 9.613, 2.25], [0.331, 1.224, 5.19], [1.186, 3.045, 0.552], [8.336, 9.137, 9.899], [9.882, 9.959, 2.652], [9.129, 1.027, 9.475], [9.192, 3.183, 5.565], [7.118, 9.793, 2.753], [0.707, 10.454, 8.555], [3.295, 5.204, 4.845], [1.193, 8.971, 4.404], [6.452, 9.645, 5.585], [3.301, 7.423, 1.208], [0.689, 2.404, 8.215], [0.898, 1.645, 2.73], [2.423, 5.262, 10.606], [8.898, 7.212, 0.901], [8.235, 5.434, 6.776], [5.243, 8.733, 7.757], [0.006, 5.303, 1.11], [2.705, 0.467, 4.371], [6.838, 4.439, 1.926], [4.767, 4.26, 6.897], [3.479, 2.421, 8.51], [7.784, 8.14, 7.145], [6.628, 4.059, 9.745], [3.965, 7.046, 9.377], [5.009, 2.986, 0.657], [5.495, 1.094, 2.38], [2.662, 9.459, 10.277], [6.265, 6.399, 8.258], [9.388, 0.942, 7.01]], "Sc": [[5.609, 3.174, 8.255], [5.851, 8.445, 4.132]], "Si": [[2.138, 3.056, 8.02], [7.822, 6.641, 7.78], [10.459, 8.697, 3.595], [9.439, 1.593, 5.536], [7.855, 0.004, 9.588], [4.425, 2.214, 1.923], [1.424, 4.568, 1.057], [2.633, 9.538, 3.874], [7.213, 5.299, 3.274], [8.533, 10.096, 3.609], [1.489, 1.602, 1.239], [9.296, 7.876, 10.109], [1.531, 1.564, 4.212], [1.094, 9.818, 10.011], [6.648, 9.331, 7.139], [5.981, 4.3, 0.553], [3.382, 9.024, 1.044], [9.738, 6.329, 1.968], [3.669, 6.301, 0.128], [7.839, 4.02, 6.008], [3.534, 5.14, 6.451], [4.851, 7.207, 8.058], [10.305, 1.067, 8.322], [6.151, 10.504, 1.563], [2.939, 4.078, 3.767]]}}, "structure_relaxed_by_dft": {"cubic_cell_side_angstrom": 10.631, "positions_angstrom": {"O": [[2.191, 4.459, 7.286], [7.093, 4.405, 4.618], [8.98, 6.747, 8.957], [3.121, 1.417, 1.417], [9.0, 8.764, 4.446], [7.044, 10.535, 8.144], [2.159, 4.601, 2.566], [8.385, 0.833, 4.455], [6.936, 0.396, 0.198], [8.818, 5.599, 3.026], [4.131, 3.096, 3.339], [6.416, 6.687, 3.494], [0.822, 0.468, 0.359], [0.082, 7.356, 2.785], [5.165, 5.738, 0.533], [0.19, 8.486, 10.184], [1.953, 3.005, 4.72], [3.899, 6.66, 6.871], [7.083, 2.994, 6.974], [3.91, 8.749, 4.204], [4.947, 9.522, 1.195], [2.429, 9.604, 2.231], [0.247, 1.124, 5.097], [1.297, 3.074, 0.498], [8.313, 9.1, 9.898], [9.854, 9.987, 2.646], [9.144, 0.988, 9.465], [9.192, 3.172, 5.53], [7.107, 9.812, 2.709], [0.707, 10.441, 8.53], [3.295, 5.158, 4.904], [1.154, 9.006, 4.404], [6.447, 9.593, 5.548], [3.361, 7.465, 1.219], [0.677, 2.4, 8.208], [0.895, 1.73, 2.686], [2.535, 5.287, 0.035], [8.931, 7.167, 0.883], [8.249, 5.418, 6.777], [5.273, 8.722, 7.735], [0.093, 5.305, 1.145], [2.661, 0.491, 4.323], [6.819, 4.427, 1.952], [4.764, 4.244, 6.969], [3.463, 2.39, 8.524], [7.802, 8.117, 7.15], [6.565, 3.897, 9.803], [3.944, 7.093, 9.352], [4.784, 3.204, 0.795], [5.573, 1.188, 2.316], [2.663, 9.477, 10.265], [6.284, 6.382, 8.264], [9.385, 0.946, 6.999]], "Sc": [[5.617, 3.09, 8.238], [5.812, 8.442, 4.077]], "Si": [[2.14, 3.05, 8.053], [7.841, 6.618, 7.783], [10.431, 8.716, 3.579], [9.394, 1.577, 5.511], [7.87, 10.598, 9.55], [4.391, 2.239, 1.996], [1.519, 4.577, 1.08], [2.593, 9.558, 3.857], [7.227, 5.308, 3.276], [8.505, 10.104, 3.599], [1.525, 1.628, 1.212], [9.306, 7.855, 10.102], [1.462, 1.565, 4.188], [1.096, 9.834, 9.996], [6.67, 9.295, 7.104], [5.952, 4.324, 0.583], [3.37, 9.063, 1.045], [9.775, 6.318, 1.969], [3.756, 6.354, 0.127], [7.847, 4.013, 6.006], [3.548, 5.125, 6.507], [4.879, 7.196, 8.054], [10.308, 1.057, 8.306], [6.157, 10.553, 1.529], [2.9, 4.006, 3.868]]}}, "run_times": ["a learned potential's quench at 7 K/ps in LAMMPS, 4 melts to a run, 4 runs (399 atoms): 3,939 to 4,298 s each on 4 vCPUs (AMD EPYC).", "a learned potential's quench of 6 small cells in LAMMPS (80 atoms): 202 s on 4 vCPUs (AMD EPYC).", "r²SCAN relaxation, 6 runs (80 to 82 atoms): 20 to 46 s each on 16 vCPUs (AMD EPYC, Intel Xeon).", "r²SCAN single point, 6 runs (80 to 82 atoms): 6 to 11 s each on 16 vCPUs (AMD EPYC, Intel Xeon).", "HSE06 single point, 6 runs (80 to 82 atoms): 11 to 22 s each on 16 vCPUs (AMD EPYC, Intel Xeon)."]}